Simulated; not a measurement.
{"material": "C2/c Bi₂Se₃O₁₀(100) on Pnma BiCuS₂(100)", "family": "junctions of semiconductors and insulators", "design": {"substrate": "BiCuS2", "film": "Bi2Se3O10", "fit": 1}, "method": "One abrupt interface between two stoichiometric slabs in vacuum, at 0 K, with the film strained to the substrate. Indices are on the axes of each space group's standard setting. Each crystal was relaxed beforehand in r²SCAN+rVV10 in VASP. The learned potential PET-MAD ranked its faces and endings, and with D3 chose the arrangement, and but for magnetic metals and some other magnets set the film's thinning and inner displacements and each slab's far face, which DFT holds as they are. r²SCAN+rVV10 in our DFT code (PAW, 480 eV, dipole correction) relaxed up to 6 Å on each side of the interface, and the same atoms of each slab alone, for up to three pairs of endings. The values are those of the pair with the highest work of separation less the cost of its two cuts, which is the potential's less what the bare slabs gain in DFT. Band edges are those of the unstrained bulk crystals in HSE06, plus any spin–orbit shift, lined up by the atoms' potentials in each slab's middle, and followed to the interface along any field there. The spin–orbit shifts of BiCuS₂ and Bi₂Se₃O₁₀ are HSE06's own, on that build. They're how far the whole zone's edges move, against the mean potential, when the coupling is turned on.", "check_against_measurements": {"summary": "The valence offsets were compared with published measurements on 103 pairs, whatever face was measured, and the conduction offsets on 40, many of them derived from measured gaps. They were 0.91 and 0.93 eV off (root mean square). Half of the valence offsets were within 0.38 eV, but 19 missed by over 1 eV, and the worst by 3.9 eV. Sorted afterwards, those with a face that is said to be made neutral by a partly filled plane, or with a warning of a field, did no better than predicting no change, and those with a gap of over 6 eV were about 1.2 eV off. The work and the dipole are unchecked. About a fifth of the library was added after this comparison: most of its magnets, ordered alloys and semimetals, every crystal of over 24 atoms, and those with Pr, Nd or a noble gas.", "properties": {"valence offset": {"bar": "missed, with a mean error in a change of 0.92 eV, against a bar of 0.35 and 1.76 for predicting no change", "least_change_taken_as_resolved": "0.95 eV"}, "conduction offset": {"bar": "missed, with a mean error in a change of 0.70 eV, against a bar of 0.35 and 1.42 for predicting no change", "least_change_taken_as_resolved": "0.95 eV"}}}, "known_limit": "Our DFT code often warns that a k-mesh, which is shifted off Γ, lacks the crystal's symmetry. For 107 bulk crystals with that warning, the HSE06 gaps were within 0.1 eV of VASP's. Its effect on the slabs is untested.", "warnings": ["Only those faces of Bi₂Se₃O₁₀ that have small cells were tried, so it may have one of lower energy.", "Nothing tests how far the two crystals would react in time, or whether this interface could be grown. Other faces, endings or oxygen contents can give very different values."], "caution": "Some of these results are doubtful; see the notes after them.", "substrate": {"formula": "BiCuS2", "space_group": "Pnma", "lattice_lengths_A": [6.179, 3.892, 14.384], "face": "(100)", "cells_in_the_ending": 1, "outer_planes_before_relaxing": "S₂, Bi₂Cu₂ at 0.8 Å, S₂ at 1.5 Å", "on_the_relaxed_bare_face": "each element's outermost atom lies at a depth of 0.0 Å for S, 0.5 Å for Bi and 1.2 Å for Cu", "hse06_gap_eV": 1.08, "r2scan_rvv10_gap_without_spin_orbit_coupling_eV": 0.73, "spin_orbit_coupling_included": true, "bare_ionisation_energy_eV": 5.26, "bare_electron_affinity_eV": 4.18}, "film": {"formula": "Bi2Se3O10", "space_group": "C2/c", "lattice_lengths_A": [15.754, 7.417, 8.029], "face": "(100)", "cells_in_the_ending": 1, "outer_planes_before_relaxing": "O, SeO at 1.2 Å, O at 1.6 Å, O at 2.7 Å (the cut goes through a plane of Se₂O₄, and leaves it partly filled, with SeO₂)", "on_the_relaxed_bare_face": "each element's outermost atom lies at a depth of 0.0 Å for O, 1.0 Å for Se and 3.6 Å for Bi", "note": "The lattice lengths are the unstrained crystal's, and the bare levels the strained film's.", "hse06_gap_eV": 4.45, "r2scan_rvv10_gap_without_spin_orbit_coupling_eV": 3.95, "spin_orbit_coupling_included": true, "bare_ionisation_energy_eV": 9.27, "bare_electron_affinity_eV": 4.83}, "fit": "2 cells of Bi₂Se₃O₁₀(100) on 2 of BiCuS₂(100), with [001] along [010], in 112.0 Å² and 308 atoms; the film is strained by −3.0% and −3.0% in the plane and +2.8% along its normal", "values": {"valence_offset_eV": -3.01, "conduction_offset_eV": 0.36, "work_of_separation_J_per_m2": 0.33, "shortest_distance_across_A": 2.32, "interface_dipole_eV": 1.0, "alignment": "straddling (type I), with the lower conduction edge in BiCuS₂ and the higher valence edge in BiCuS₂"}, "standard_errors": {}, "definitions": {"valence_offset_eV": "The film's valence edge less the substrate's.", "conduction_offset_eV": "The film's conduction edge less the substrate's.", "work_of_separation_J_per_m2": "The energy to part the interface into two relaxed slabs, with the film still strained.", "shortest_distance_across_A": "The shortest distance between an atom of the substrate and one of the film.", "interface_dipole_eV": "How far joining raises the film's levels against the substrate's, from where a common vacuum level puts them."}, "search": ["the learned potential PET-MAD, with D3's dispersion, relaxed 32 placings, and has a work of separation of 0.50 J/m² for this one", "BiCuS₂ ends, before relaxing and in one cell of its face, in S₂, Bi₂Cu₂ at 0.8 Å, S₂ at 1.5 Å", "Bi₂Se₃O₁₀ ends, before relaxing and in one cell of its face, in O, SeO at 1.2 Å, O at 1.6 Å, O at 2.7 Å (the cut goes through a plane of Se₂O₄, and leaves it partly filled, with SeO₂)"], "other_endings": [], "bonding": "shortest distance across 2.32 Å (O–Bi, the film's atom first); contacts within 1.17 times their covalent radii and 0.7 Å of both atoms' shortest: O–Bi 0.9 per nm² at 2.32 Å, Se–S 0.9 per nm² at 2.42 Å", "structure": {"cell_A": [[7.784, 0.0, 0.0], [0.0, 14.384, 0.0], [0.0, 0.0, 61.44]], "symbols": "S S Bi Cu Cu Bi S S S S Bi Cu Cu Bi S S S S Bi Cu Cu Bi S S S S Bi Cu Cu Bi S S S S Bi Cu Cu Bi S S S S Bi Cu Cu Bi S S S S Bi Cu Cu Bi S S S S Bi Cu Cu Bi S S S S Bi Cu Cu Bi S S S S Bi Cu Cu Bi S S S S Bi Cu Cu Bi S S S S Bi Cu Cu Bi S S S S Bi Cu Cu Bi S S S S Bi Cu Cu Bi S S S S Bi Cu Cu Bi S S S S Bi Cu Cu Bi S S O O Se O O Se Se O O Bi Bi O O O O O O O O Bi Bi O O Se Se O O O O Se Se O O O O Se Se O O Bi Bi O O O O O O O O Bi Bi O O Se Se O O O O Se Se O O O O Se Se O O Bi Bi O O O O O O O O Bi Bi O O Se Se O O Se O O O O Se O O Se Se O O Bi Bi O O O O O O O O Bi Bi O O Se Se O O O O Se Se O O O O Se Se O O Bi Bi O O O O O O O O Bi Bi O O Se Se O O O O Se Se O O O O Se Se O O Bi Bi O O O O O O O O Bi Bi O O Se Se O O Se O O", "substrate_atoms": 128, "positions_from_the_learned_potential_A": [[2.92, 11.69, 6.65], [0.97, 8.34, 7.38], [0.97, 13.32, 7.35], [0.98, 2.73, 8.26], [2.88, 9.82, 7.84], [2.83, 6.39, 7.05], [2.93, 1.56, 8.23], [0.95, 4.93, 8.34], [2.92, 9.77, 10.07], [0.98, 12.93, 9.9], [0.97, 8.02, 10.52], [0.98, 4.71, 10.62], [2.93, 11.95, 10.71], [2.92, 0.88, 10.71], [2.92, 5.73, 11.37], [0.97, 2.57, 11.45], [2.92, 11.8, 12.97], [0.97, 8.61, 13.07], [0.97, 13.49, 13.65], [0.97, 2.47, 13.74], [2.92, 9.66, 13.79], [2.92, 6.3, 13.88], [2.92, 1.42, 14.45], [0.97, 4.6, 14.55], [2.92, 9.78, 16.06], [0.97, 12.96, 16.16], [0.97, 8.08, 16.74], [0.97, 4.72, 16.83], [2.92, 11.91, 16.87], [2.92, 0.89, 16.97], [2.92, 5.77, 17.54], [0.97, 2.59, 17.64], [2.92, 11.8, 19.15], [0.97, 8.61, 19.25], [0.97, 13.49, 19.83], [0.97, 2.47, 19.92], [2.92, 9.66, 19.96], [2.92, 6.3, 20.05], [2.92, 1.42, 20.63], [0.97, 4.6, 20.73], [2.92, 9.78, 22.24], [0.97, 12.96, 22.34], [0.97, 8.08, 22.92], [0.97, 4.72, 23.01], [2.92, 11.91, 23.05], [2.92, 0.89, 23.14], [2.92, 5.77, 23.72], [0.97, 2.59, 23.82], [2.94, 11.83, 25.34], [1.0, 8.68, 25.44], [0.99, 13.57, 26.03], [0.98, 2.47, 26.09], [2.96, 9.72, 26.21], [2.94, 6.31, 26.25], [2.91, 1.45, 26.87], [0.95, 4.65, 26.83], [3.11, 9.49, 28.51], [1.1, 13.01, 28.51], [1.18, 7.54, 29.15], [1.59, 4.68, 28.94], [2.92, 11.69, 28.54], [2.87, 1.06, 29.47], [2.8, 5.9, 30.33], [0.99, 2.78, 29.96], [6.81, 11.69, 6.65], [4.86, 8.34, 7.38], [4.86, 13.32, 7.35], [4.87, 2.73, 8.26], [6.77, 9.82, 7.84], [6.72, 6.39, 7.05], [6.82, 1.56, 8.23], [4.84, 4.93, 8.34], [6.81, 9.77, 10.07], [4.87, 12.93, 9.9], [4.86, 8.02, 10.52], [4.87, 4.71, 10.62], [6.82, 11.95, 10.71], [6.81, 0.88, 10.71], [6.81, 5.73, 11.37], [4.87, 2.57, 11.45], [6.81, 11.8, 12.97], [4.86, 8.61, 13.07], [4.86, 13.49, 13.65], [4.86, 2.47, 13.74], [6.81, 9.66, 13.79], [6.81, 6.3, 13.88], [6.81, 1.42, 14.45], [4.86, 4.6, 14.55], [6.81, 9.78, 16.06], [4.86, 12.96, 16.16], [4.86, 8.08, 16.74], [4.86, 4.72, 16.83], [6.81, 11.91, 16.87], [6.81, 0.89, 16.97], [6.81, 5.77, 17.54], [4.86, 2.59, 17.64], [6.81, 11.8, 19.15], [4.86, 8.61, 19.25], [4.86, 13.49, 19.83], [4.86, 2.47, 19.92], [6.81, 9.66, 19.96], [6.81, 6.3, 20.05], [6.81, 1.42, 20.63], [4.86, 4.6, 20.73], [6.81, 9.78, 22.24], [4.86, 12.96, 22.34], [4.86, 8.08, 22.92], [4.86, 4.72, 23.01], [6.81, 11.91, 23.05], [6.81, 0.89, 23.14], [6.81, 5.77, 23.72], [4.86, 2.59, 23.82], [6.81, 11.84, 25.34], [4.89, 8.66, 25.43], [4.88, 13.55, 26.12], [4.84, 2.43, 26.09], [6.82, 9.7, 26.21], [6.72, 6.42, 26.29], [6.81, 1.46, 26.83], [4.83, 4.57, 26.82], [7.07, 9.91, 28.46], [4.82, 12.96, 28.6], [5.25, 8.93, 29.95], [4.42, 4.97, 29.04], [6.86, 12.1, 28.85], [6.77, 1.2, 29.45], [5.96, 6.68, 29.07], [4.79, 2.84, 29.99], [2.74, 1.97, 54.79], [4.59, 3.98, 54.42], [3.16, 3.33, 54.03], [1.9, 4.41, 53.84], [3.25, 2.97, 52.33], [2.16, 14.29, 52.55], [5.94, 5.82, 52.45], [3.8, 0.26, 52.29], [7.48, 5.24, 52.7], [5.11, 1.99, 51.58], [1.19, 3.91, 51.61], [1.24, 1.05, 51.68], [5.26, 4.67, 51.38], [6.21, 14.25, 51.21], [2.08, 5.88, 51.24], [6.94, 2.25, 49.95], [2.98, 3.92, 49.73], [4.02, 1.47, 49.79], [7.77, 4.75, 49.71], [0.35, 0.28, 49.69], [4.32, 5.66, 49.52], [1.56, 2.07, 48.99], [5.45, 3.94, 48.7], [3.15, 2.53, 48.72], [7.1, 3.55, 48.74], [2.19, 13.92, 48.23], [6.12, 6.6, 48.22], [7.5, 1.24, 47.08], [3.69, 5.05, 47.08], [6.17, 0.31, 46.83], [2.27, 5.84, 46.83], [0.94, 4.9, 46.58], [4.76, 1.12, 46.59], [6.25, 6.62, 45.43], [2.33, 13.94, 45.44], [5.17, 3.62, 45.0], [1.27, 2.51, 44.97], [6.8, 4.03, 44.97], [2.92, 2.19, 44.92], [0.23, 5.7, 44.06], [4.13, 0.46, 44.1], [4.45, 4.8, 43.99], [0.52, 1.32, 43.98], [1.34, 3.76, 43.71], [5.3, 2.36, 43.75], [2.25, 5.99, 42.48], [6.09, 0.2, 42.44], [6.94, 4.96, 42.2], [3.08, 1.24, 42.21], [3.37, 4.06, 42.12], [7.26, 2.11, 42.09], [4.59, 5.73, 41.23], [0.68, 0.37, 41.28], [6.22, 6.14, 41.19], [2.33, 0.05, 41.22], [5.13, 3.13, 40.76], [1.28, 3.0, 40.75], [2.67, 4.84, 39.61], [6.63, 1.45, 39.61], [1.33, 3.91, 39.36], [5.22, 2.24, 39.36], [3.89, 1.31, 39.11], [7.71, 4.71, 39.12], [1.42, 3.02, 37.96], [5.27, 3.15, 37.97], [0.39, 14.34, 37.52], [4.22, 6.09, 37.56], [1.99, 0.41, 37.43], [5.88, 5.77, 37.41], [3.2, 2.11, 36.62], [7.08, 4.03, 36.7], [7.38, 1.12, 36.47], [3.44, 4.89, 36.6], [4.33, 0.18, 36.23], [0.48, 5.94, 36.36], [5.07, 2.41, 34.89], [1.28, 3.79, 34.98], [2.18, 1.39, 34.63], [6.01, 4.84, 34.76], [6.32, 0.43, 34.74], [2.36, 5.74, 34.82], [7.51, 2.07, 33.78], [3.66, 4.28, 33.65], [1.35, 2.55, 33.71], [5.25, 3.71, 33.71], [0.23, 13.55, 33.69], [7.38, 5.08, 31.38], [7.38, 6.53, 32.06], [5.89, 7.13, 32.5], [0.81, 0.24, 31.33], [2.74, 9.17, 54.79], [4.59, 11.17, 54.42], [3.16, 10.52, 54.03], [1.9, 11.6, 53.84], [3.25, 10.16, 52.33], [2.16, 7.09, 52.55], [5.94, 13.01, 52.45], [3.8, 7.45, 52.29], [7.48, 12.43, 52.7], [5.11, 9.18, 51.58], [1.19, 11.1, 51.61], [1.24, 8.24, 51.68], [5.26, 11.86, 51.38], [6.21, 7.06, 51.21], [2.08, 13.08, 51.24], [6.94, 9.44, 49.95], [2.98, 11.11, 49.73], [4.02, 8.66, 49.79], [7.77, 11.94, 49.71], [0.35, 7.48, 49.69], [4.32, 12.86, 49.52], [1.56, 9.26, 48.99], [5.45, 11.13, 48.7], [3.15, 9.72, 48.72], [7.1, 10.74, 48.74], [2.19, 6.73, 48.23], [6.12, 13.79, 48.22], [7.5, 8.43, 47.08], [3.69, 12.24, 47.08], [6.17, 7.51, 46.83], [2.27, 13.03, 46.83], [0.94, 12.1, 46.58], [4.76, 8.31, 46.59], [6.25, 13.81, 45.43], [2.33, 6.75, 45.44], [5.17, 10.81, 45.0], [1.27, 9.7, 44.97], [6.8, 11.22, 44.97], [2.92, 9.39, 44.92], [0.23, 12.89, 44.06], [4.13, 7.65, 44.1], [4.45, 11.99, 43.99], [0.52, 8.51, 43.98], [1.34, 10.95, 43.71], [5.3, 9.56, 43.75], [2.25, 13.18, 42.48], [6.09, 7.39, 42.44], [6.94, 12.15, 42.2], [3.08, 8.43, 42.21], [3.37, 11.25, 42.12], [7.26, 9.3, 42.09], [4.59, 12.93, 41.23], [0.68, 7.57, 41.28], [6.22, 13.34, 41.19], [2.33, 7.24, 41.22], [5.13, 10.33, 40.76], [1.28, 10.2, 40.75], [2.67, 12.03, 39.61], [6.63, 8.64, 39.61], [1.33, 11.1, 39.36], [5.22, 9.44, 39.36], [3.89, 8.5, 39.11], [7.71, 11.9, 39.12], [1.42, 10.21, 37.96], [5.27, 10.34, 37.97], [0.38, 7.2, 37.65], [4.24, 13.28, 37.46], [2.01, 7.58, 37.54], [5.9, 12.97, 37.34], [3.21, 9.31, 36.68], [7.1, 11.19, 36.69], [7.41, 8.39, 36.7], [3.5, 12.08, 36.5], [4.25, 7.32, 36.28], [0.54, 13.06, 36.34], [5.11, 9.47, 34.97], [1.39, 10.91, 34.99], [2.19, 8.47, 34.76], [6.03, 11.92, 34.77], [6.34, 7.52, 34.9], [2.4, 12.79, 34.59], [7.55, 9.22, 33.95], [3.76, 11.28, 33.61], [1.39, 9.61, 33.77], [5.34, 10.74, 33.76], [0.42, 6.47, 33.53], [1.78, 12.23, 32.19], [0.45, 13.19, 32.04], [6.91, 12.48, 31.4], [0.34, 7.79, 31.21]], "relaxed_positions_A": [[2.92, 11.69, 6.65], [0.97, 8.34, 7.38], [0.97, 13.32, 7.35], [0.98, 2.73, 8.26], [2.88, 9.82, 7.84], [2.83, 6.39, 7.05], [2.93, 1.56, 8.23], [0.95, 4.93, 8.34], [2.92, 9.77, 10.07], [0.98, 12.93, 9.9], [0.97, 8.02, 10.52], [0.98, 4.71, 10.62], [2.93, 11.95, 10.71], [2.92, 0.88, 10.71], [2.92, 5.73, 11.37], [0.97, 2.57, 11.45], [2.92, 11.8, 12.97], [0.97, 8.61, 13.07], [0.97, 13.49, 13.65], [0.97, 2.47, 13.74], [2.92, 9.66, 13.79], [2.92, 6.3, 13.88], [2.92, 1.42, 14.45], [0.97, 4.6, 14.55], [2.92, 9.78, 16.06], [0.97, 12.96, 16.16], [0.97, 8.08, 16.74], [0.97, 4.72, 16.83], [2.92, 11.91, 16.87], [2.92, 0.89, 16.97], [2.92, 5.77, 17.54], [0.97, 2.59, 17.64], [2.92, 11.8, 19.15], [0.97, 8.61, 19.25], [0.97, 13.49, 19.83], [0.97, 2.47, 19.92], [2.92, 9.66, 19.96], [2.92, 6.3, 20.05], [2.92, 1.42, 20.63], [0.97, 4.6, 20.73], [2.92, 9.78, 22.24], [0.97, 12.96, 22.34], [0.97, 8.08, 22.92], [0.97, 4.72, 23.01], [2.92, 11.91, 23.05], [2.92, 0.89, 23.14], [2.92, 5.77, 23.72], [0.97, 2.59, 23.82], [2.97, 11.78, 25.33], [1.01, 8.63, 25.45], [1.03, 13.48, 26.0], [1.02, 2.4, 26.08], [2.99, 9.66, 26.2], [2.93, 6.29, 26.23], [2.95, 1.38, 26.85], [0.98, 4.57, 26.83], [3.18, 9.43, 28.5], [1.12, 12.87, 28.49], [1.33, 7.43, 29.14], [1.64, 4.59, 28.94], [3.01, 11.62, 28.53], [2.92, 0.94, 29.41], [2.87, 5.78, 30.36], [1.06, 2.66, 29.93], [6.81, 11.69, 6.65], [4.86, 8.34, 7.38], [4.86, 13.32, 7.35], [4.87, 2.73, 8.26], [6.77, 9.82, 7.84], [6.72, 6.39, 7.05], [6.82, 1.56, 8.23], [4.84, 4.93, 8.34], [6.81, 9.77, 10.07], [4.87, 12.93, 9.9], [4.86, 8.02, 10.52], [4.87, 4.71, 10.62], [6.82, 11.95, 10.71], [6.81, 0.88, 10.71], [6.81, 5.73, 11.37], [4.87, 2.57, 11.45], [6.81, 11.8, 12.97], [4.86, 8.61, 13.07], [4.86, 13.49, 13.65], [4.86, 2.47, 13.74], [6.81, 9.66, 13.79], [6.81, 6.3, 13.88], [6.81, 1.42, 14.45], [4.86, 4.6, 14.55], [6.81, 9.78, 16.06], [4.86, 12.96, 16.16], [4.86, 8.08, 16.74], [4.86, 4.72, 16.83], [6.81, 11.91, 16.87], [6.81, 0.89, 16.97], [6.81, 5.77, 17.54], [4.86, 2.59, 17.64], [6.81, 11.8, 19.15], [4.86, 8.61, 19.25], [4.86, 13.49, 19.83], [4.86, 2.47, 19.92], [6.81, 9.66, 19.96], [6.81, 6.3, 20.05], [6.81, 1.42, 20.63], [4.86, 4.6, 20.73], [6.81, 9.78, 22.24], [4.86, 12.96, 22.34], [4.86, 8.08, 22.92], [4.86, 4.72, 23.01], [6.81, 11.91, 23.05], [6.81, 0.89, 23.14], [6.81, 5.77, 23.72], [4.86, 2.59, 23.82], [6.84, 11.79, 25.33], [4.91, 8.58, 25.45], [4.91, 13.52, 26.04], [4.87, 2.47, 26.09], [6.83, 9.65, 26.18], [6.78, 6.33, 26.24], [6.82, 1.41, 26.8], [4.84, 4.59, 26.91], [7.08, 9.71, 28.46], [4.9, 12.9, 28.54], [5.28, 8.79, 29.94], [4.56, 4.78, 29.18], [6.89, 11.91, 28.68], [6.83, 1.06, 29.37], [6.26, 6.3, 29.61], [4.85, 2.67, 30.09], [2.6, 1.89, 54.67], [4.45, 3.9, 54.29], [3.02, 3.25, 53.91], [1.77, 4.33, 53.72], [3.11, 2.89, 52.21], [2.02, 14.21, 52.43], [5.8, 5.74, 52.33], [3.66, 0.18, 52.17], [7.34, 5.16, 52.58], [4.97, 1.9, 51.46], [1.05, 3.83, 51.49], [1.11, 0.97, 51.56], [5.12, 4.59, 51.26], [6.07, 14.17, 51.09], [1.94, 5.8, 51.12], [6.8, 2.17, 49.83], [2.84, 3.84, 49.61], [3.88, 1.38, 49.67], [7.64, 4.67, 49.59], [0.21, 0.2, 49.57], [4.19, 5.58, 49.4], [1.42, 1.98, 48.87], [5.31, 3.86, 48.58], [3.01, 2.44, 48.6], [6.96, 3.46, 48.62], [2.05, 13.84, 48.11], [5.98, 6.52, 48.1], [7.37, 1.16, 46.96], [3.55, 4.97, 46.96], [6.03, 0.23, 46.71], [2.14, 5.76, 46.71], [0.81, 4.82, 46.46], [4.62, 1.03, 46.47], [6.12, 6.53, 45.31], [2.19, 13.86, 45.32], [5.03, 3.53, 44.88], [1.13, 2.43, 44.85], [6.66, 3.95, 44.85], [2.78, 2.11, 44.8], [0.09, 5.62, 43.94], [3.99, 0.38, 43.98], [4.31, 4.72, 43.87], [0.39, 1.24, 43.86], [1.21, 3.68, 43.59], [5.16, 2.28, 43.63], [2.11, 5.91, 42.35], [5.96, 0.12, 42.32], [6.8, 4.88, 42.08], [2.94, 1.16, 42.09], [3.24, 3.97, 42.0], [7.12, 2.03, 41.97], [4.45, 5.65, 41.1], [0.54, 0.29, 41.15], [6.08, 6.06, 41.07], [2.19, -0.03, 41.1], [5.0, 3.05, 40.64], [1.14, 2.92, 40.63], [2.53, 4.76, 39.49], [6.5, 1.37, 39.49], [1.19, 3.83, 39.24], [5.08, 2.16, 39.24], [3.75, 1.23, 38.99], [7.57, 4.63, 38.99], [1.28, 2.94, 37.84], [5.14, 3.07, 37.85], [0.29, 14.25, 37.34], [4.05, 6.01, 37.39], [1.88, 0.36, 37.17], [5.72, 5.68, 37.32], [3.06, 2.12, 36.37], [6.9, 4.01, 36.51], [7.26, 0.96, 36.25], [3.29, 4.82, 36.43], [4.26, 0.16, 36.11], [0.34, 5.89, 36.23], [4.96, 2.44, 34.8], [1.09, 3.77, 34.8], [2.08, 1.42, 34.4], [5.82, 4.85, 34.66], [6.15, 0.42, 34.5], [2.07, 5.77, 34.57], [7.35, 2.05, 33.59], [3.51, 4.24, 33.49], [1.18, 2.57, 33.5], [5.1, 3.72, 33.57], [0.17, 13.64, 33.73], [7.54, 4.75, 31.76], [7.27, 6.36, 31.8], [5.8, 7.01, 32.44], [0.82, 0.09, 31.32], [2.6, 9.09, 54.67], [4.45, 11.09, 54.29], [3.02, 10.44, 53.91], [1.77, 11.52, 53.72], [3.11, 10.08, 52.21], [2.02, 7.01, 52.43], [5.8, 12.93, 52.33], [3.66, 7.37, 52.17], [7.34, 12.35, 52.58], [4.97, 9.1, 51.46], [1.05, 11.02, 51.49], [1.11, 8.16, 51.56], [5.12, 11.78, 51.26], [6.07, 6.98, 51.09], [1.94, 13.0, 51.12], [6.8, 9.36, 49.83], [2.84, 11.03, 49.61], [3.88, 8.58, 49.67], [7.64, 11.86, 49.59], [0.21, 7.39, 49.57], [4.19, 12.77, 49.4], [1.42, 9.18, 48.87], [5.31, 11.05, 48.58], [3.01, 9.64, 48.6], [6.96, 10.66, 48.62], [2.05, 6.65, 48.11], [5.98, 13.71, 48.1], [7.37, 8.35, 46.96], [3.55, 12.16, 46.96], [6.03, 7.43, 46.71], [2.14, 12.95, 46.71], [0.81, 12.02, 46.46], [4.62, 8.23, 46.47], [6.12, 13.73, 45.31], [2.19, 6.67, 45.32], [5.03, 10.73, 44.88], [1.13, 9.62, 44.85], [6.66, 11.14, 44.85], [2.78, 9.3, 44.8], [0.09, 12.81, 43.94], [3.99, 7.57, 43.98], [4.31, 11.91, 43.87], [0.39, 8.43, 43.86], [1.21, 10.87, 43.59], [5.16, 9.47, 43.63], [2.11, 13.1, 42.35], [5.96, 7.31, 42.32], [6.8, 12.07, 42.08], [2.94, 8.35, 42.09], [3.24, 11.17, 42.0], [7.12, 9.22, 41.97], [4.45, 12.85, 41.1], [0.54, 7.48, 41.15], [6.08, 13.26, 41.07], [2.19, 7.16, 41.1], [5.0, 10.24, 40.64], [1.14, 10.11, 40.63], [2.53, 11.95, 39.49], [6.5, 8.56, 39.49], [1.19, 11.02, 39.24], [5.08, 9.36, 39.24], [3.75, 8.42, 38.99], [7.57, 11.82, 38.99], [1.28, 10.13, 37.84], [5.14, 10.26, 37.85], [0.24, 7.16, 37.52], [4.16, 13.26, 37.33], [1.88, 7.52, 37.44], [5.81, 12.88, 37.26], [3.08, 9.21, 36.48], [6.94, 11.08, 36.51], [7.3, 8.35, 36.58], [3.45, 12.05, 36.37], [4.11, 7.24, 36.14], [0.5, 12.87, 36.31], [4.91, 9.53, 34.79], [1.37, 10.8, 34.91], [2.05, 8.39, 34.6], [5.96, 11.91, 34.63], [6.26, 7.4, 34.62], [2.29, 12.74, 34.51], [7.41, 9.27, 33.86], [3.7, 11.42, 33.36], [1.26, 9.56, 33.63], [5.22, 10.75, 33.6], [0.21, 6.53, 33.51], [1.4, 12.0, 32.26], [0.24, 13.17, 32.09], [6.56, 12.68, 31.6], [0.51, 7.65, 31.31]], "largest_force_eV_per_A": 0.185}, "notes_on_the_results": {"warnings": ["Alone, the slab of BiCuS₂ has states deep in its gap, as a face that isn't fully reconstructed does. Its bare levels, the dipole and the work may therefore be far from a real surface's, and so may the line-up where the crystals hardly bond.", "Bi₂Se₃O₁₀'s bare levels, and so the dipole, are those of its partly filled plane, and may be far from a real surface's. So may the line-up, where the crystals hardly bond.", "The joined cell has rearranged, moving an atom of O in Bi₂Se₃O₁₀ by 2.5 Å, and another search could end elsewhere.", "Alone, the slab of Bi₂Se₃O₁₀ has rearranged, moving an atom of O by 2.3 Å, much as in the joined cell. Its bare levels are that slab's, and the work is measured against it.", "The comparison with measurements had no search of the whole zone, and took every spin–orbit shift from r²SCAN, so it doesn't test how the edges of BiCuS₂ and Bi₂Se₃O₁₀ are found here."]}, "run_times": ["structure search with the learned potential PET-MAD and D3 (308 atoms): 1,246 s on 16 vCPUs (AMD EPYC).", "r²SCAN+rVV10 potentials and edges of a bulk crystal in our DFT code, 2 runs (16 to 30 atoms): 9 to 12 s each on 16 vCPUs (AMD EPYC).", "HSE06 band edges of a bulk crystal in our DFT code, 2 runs (16 to 30 atoms): 8 to 10 s each on 60 vCPUs (AMD EPYC).", "r²SCAN+rVV10 relaxation of a slab in our DFT code, 4 runs (128 to 308 atoms): 249 to 3,861 s each on 16 vCPUs (AMD EPYC, Intel Xeon).", "r²SCAN+rVV10 single point of a slab in our DFT code (308 atoms): 502 s on 60 vCPUs (Intel Xeon).", "r²SCAN+rVV10 single point of a slab in our DFT code, 2 runs (128 to 180 atoms): 186 to 281 s each on 16 vCPUs (Intel Xeon).", "HSE06 band edges of BiCuS₂, at listed points and over the zone, in our DFT code (16 atoms): 25 s on 16 vCPUs (AMD EPYC).", "HSE06 band edges of BiCuS₂ over the zone, without and with spin–orbit coupling, each started from r²SCAN, in our DFT code (16 atoms): 782 s on 16 vCPUs (Intel Xeon).", "HSE06 band edges of Bi₂Se₃O₁₀, at listed points and over the zone, in our DFT code (30 atoms): 31 s on 16 vCPUs (Intel Xeon).", "HSE06 band edges of Bi₂Se₃O₁₀ over the zone, without and with spin–orbit coupling, each started from r²SCAN, in our DFT code (30 atoms): 659 s on 16 vCPUs (Intel Xeon)."]}